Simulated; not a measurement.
{"property": "cleavage with guests", "host": "CoSi2", "host_structure": "fluorite-type", "plane": "(1 1 1)", "guest": "As on Si sites", "coverage": "2.05 per nm², which is 1 in 4 of the plane's own cells", "series": ["The cleavage of fluorite-type CoSi2 on (1 1 1), with guests on Si sites, 1 in 4 cells", "The cleavage of fluorite-type CoSi2 on (1 1 1), with As on Si sites"], "definition": "The guests lie in an ordered sheet at the cut. The work of separation is the energy to part the crystal at a cut, per unit area, and so is the sum of the two new faces' energies. The rigid one moves the two sides apart with no atom relaxed, and the traction is its slope with the opening. The relaxed work's change for each guest is the guest's energy on the new face less that in the crystal, which is the segregation energy in Rice and Wang's theory of embrittlement. A negative one weakens the crystal. The number of guests is fixed, as in a fast fracture, and every cell is neutral. The relaxed work takes them from their lowest form in the crystal to their lowest on a face, and the rigid one parts the crystal as it has relaxed around them. The rigid values are those of one cut. The cut one layer further along, or one that leaves the guests on the other half, can be weaker. Other defects of the same atoms in the crystal, such as an interstitial guest beside a vacancy, weren't searched, and may be lower. The z axis is the plane's normal, so a slab's upper face is (1 1 1).", "method": "r²SCAN in VASP 6.6.1 (a patched build), on 48 sites that are 12.3 Å thick, in a cell of 7.51 × 7.51 Å at 60°, with about 12.5 Å of vacuum once they're apart. The learned potential PET-MAD ranked the plane's cuts, of which r²SCAN's lowest was taken, and searched the clean faces for a reconstruction in this cell. It then relaxed the guest from the faces' outermost Si sites, and from each sort of Si site in the crystal, in 22 relaxations. r²SCAN relaxed the lowest forms, and every value and structure here is DFT's. In the crystal the plane's lattice and the cell's lean were held, and its height relaxed on the coarser mesh, so the traction at no opening isn't quite zero. The guest was given no moment of its own in its relaxations. In the guest's relaxations, the host's own atoms were given moments only on a face whose clean form has some. Proposed forms in which a layer peels off were left out, since in a metastable crystal they begin another phase. So were clean faces on which the search's heat or hard shakes had put an atom on another element's site, or sunk one metal below another, which takes diffusion. The slab's middle, with 16 of its atoms, was held as in the crystal. The rest was relaxed on 12 k-points, and the energy is on 36 k-points, with Methfessel–Paxton smearing of 0.2 eV and, where its faces differ, a dipole correction. A relaxation had that only if the slab has a gap and its two vacuum levels differ by over 1 eV. The closed cell has the same points in the plane, and its cut was opened by lengthening its third vector, with fewer points along that as it opens, which can move the curve's tail by up to 3% of the work. All values are from plane waves to 600 eV and the PAW datasets Co_sv_GW, Si and As_d. Stresses were corrected for the basis's Pulay stress. Moments, parallel on each face, were tried on any d elements among the atoms that lose bonds. A magnetic state is given if it's over 4 meV lower, so where moments are just setting in, a traction can be too high by a few per cent of the peak. PBEsol, RPBE and r²SCAN+rVV10 repeated the key energies, and the traction at r²SCAN's peak, as single points on its structures, strained to their own lattices, but for r²SCAN+rVV10, which is on r²SCAN's. The other functionals had the starting moments of r²SCAN's magnetic states, and tried no others. Bader's charges are from critic2. Neighbours are listed out to 2.81 Å, or to 1.22 times the nearest one's distance if that is more, and gaps are those on the k-mesh. There is no spin–orbit coupling, zero-point motion or temperature.", "known_errors": "Values of this sort haven't been checked against measurements. In a few tests, a finer k-mesh, a thicker slab or single points in a second code, our DFT code, moved a guest's change in the relaxed work by about 0.01 eV, or under 1% of its cell's work. A harder search of 9 random cases moved none by over 0.01 eV. Those forms are included, but a face, or a guest on a site, may have a lower one too. The changes in the rigid work and the traction depend far more on the guest's form, and on how it lies to the cut: with N in AlN, two equally low forms give the first as 0.0 and −1.0 eV. ", "change_in_the_relaxed_work_eV_per_guest": {"r2SCAN": -1.41, "PBEsol": -1.31, "RPBE": -1.38, "r2SCAN+rVV10": -1.37}, "agreement_on_that_change": "The methods agree on the sign. They span 0.1 eV, or 7% of their mean size.", "change_in_the_relaxed_work_percent": {"r2SCAN": -13.8, "PBEsol": -12.5, "RPBE": -16.7, "r2SCAN+rVV10": -11.7}, "change_in_the_rigid_work_eV_per_guest": {"r2SCAN": -1.41, "PBEsol": -1.31, "RPBE": -1.36, "r2SCAN+rVV10": -1.37}, "change_in_the_peak_traction_percent": {"r2SCAN": -10.7, "PBEsol": -10.5, "RPBE": -11.9, "r2SCAN+rVV10": -10.6}, "agreement_on_the_traction's_change": "The methods agree on the sign. They span 1.4 percentage points, or 13% of their mean size.", "relaxed_work_of_separation_J_per_m2": {"with_guests": {"r2SCAN": 2.89, "PBEsol": 2.99, "RPBE": 2.19, "r2SCAN+rVV10": 3.39}, "clean": {"r2SCAN": 3.36, "PBEsol": 3.42, "RPBE": 2.63, "r2SCAN+rVV10": 3.84}}, "peak_traction_GPa": {"with_guests": {"r2SCAN": 27.4, "PBEsol": 26.1, "RPBE": 22.2, "r2SCAN+rVV10": 28.5}, "clean": {"r2SCAN": 30.7, "PBEsol": 29.2, "RPBE": 25.2, "r2SCAN+rVV10": 31.8}}, "cut": {"bonds_broken_in_the_cell": "8 Co–Si of 2.30 Å, 12 Si–Si of 2.66 Å", "outermost_atoms": "4 Si on both faces", "gap_between_its_atomic_planes_ang": 1.53}, "perfect_crystal_r2SCAN": {"space_group": "Fm-3m (225)", "conventional_cell_to_which_the_indices_refer": {"a_ang": 5.313}, "atoms": [{"element": "Si", "neighbours_ang": "4 Co at 2.300, 6 Si at 2.656", "bader_charge_e": 0.61}, {"element": "Co", "neighbours_ang": "8 Si at 2.300", "bader_charge_e": -1.22}]}, "guest_in_the_crystal_r2SCAN": {"distance_from_the_cut's_middle_ang": 0.79, "neighbours_ang": "4 Co at 2.302, 3 Si at 2.706, 3 Si at 2.719", "bader_charge_e": -0.2, "expansion_along_the_normal_ang": 0.0, "starts_on_the_coarser_mesh": [{"start": "one of the search's", "ended": "as the one given"}], "structure": {"cell_ang": [[7.513, 0.0, 0.0], [3.757, 6.507, 0.0], [-3.757, -2.169, 12.271]], "atoms_ang": ["Si 0.000 0.000 0.777", "Co 1.875 1.082 1.543", "Si -1.879 -1.085 2.300", "Si 1.877 1.084 3.848", "Co 3.757 2.169 4.604", "Si 0.000 0.000 5.363", "Si 3.757 2.169 6.904", "Co 5.635 3.253 7.660", "Si 1.878 1.084 8.427", "Si 5.672 3.275 9.938", "Co 7.513 4.338 10.742", "Si 1.917 3.231 0.806", "Co 3.757 4.342 1.543", "Si 0.000 2.169 2.300", "Si 3.757 4.339 3.848", "Co 5.636 5.422 4.599", "Si 1.878 3.254 5.358", "Si 5.632 5.424 6.902", "Co 7.513 6.507 7.660", "Si 3.757 4.339 8.427", "Si 7.513 6.464 9.938", "Co 9.394 7.590 10.738", "Si 5.636 5.422 11.504", "Si 3.757 0.044 0.806", "Co 5.638 1.082 1.543", "Si 1.879 -1.085 2.300", "Si 5.636 1.084 3.848", "Co 7.513 2.170 4.599", "Si 3.757 0.000 5.358", "Si 7.513 2.165 6.902", "Co 9.392 3.253 7.660", "Si 5.636 1.084 8.427", "Si 9.354 3.275 9.938", "Co 11.270 4.341 10.738", "Si 7.513 2.170 11.504", "Si 5.597 3.231 0.806", "Co 7.513 4.338 1.531", "Si 3.757 2.169 2.314", "Si 7.513 4.338 3.836", "Co 9.391 5.422 4.599", "Si 5.635 3.254 5.358", "Si 9.395 5.424 6.902", "Co 11.270 6.507 7.672", "Si 7.513 4.338 8.414", "Si 11.270 6.507 9.977", "Co 13.146 7.590 10.738", "Si 9.391 5.422 11.504", "As 3.757 2.169 11.497"]}}, "guest_on_a_face_r2SCAN": {"face": "upper", "height_over_the_host's_outermost_atom_ang": 0.28, "neighbours_ang": "3 Co at 2.330, 3 Si at 2.742", "bader_charge_e": -0.15, "work_function_eV": {"upper_face": 5.07, "lower_face": 5.2}, "starts_on_the_coarser_mesh": [{"start": "one of the search's", "ended": "as the one given"}], "structure": {"cell_ang": [[7.513, 0.0, 0.0], [3.757, 6.507, 0.0], [0.0, 0.0, 23.2]], "atoms_ang": ["Si 0.000 -0.001 6.385", "Co 1.878 1.083 7.030", "Si -1.879 -1.086 7.786", "Si 1.881 1.085 9.327", "Co 3.757 2.168 10.084", "Si 0.000 -0.001 10.851", "Si 3.757 2.168 12.385", "Co 5.635 3.253 13.151", "Si 1.873 1.080 13.913", "Si 5.640 3.255 15.427", "Co 7.514 4.337 16.216", "Si 1.881 3.251 6.380", "Co 3.757 4.338 7.030", "Si 0.000 2.170 7.786", "Si 3.757 4.335 9.327", "Co 5.635 5.422 10.084", "Si 1.879 3.253 10.851", "Si 5.635 5.422 12.385", "Co 7.514 6.506 13.151", "Si 3.757 4.344 13.913", "Si 7.514 6.501 15.427", "Co 9.381 7.597 16.215", "Si 5.634 5.422 16.817", "Si 3.757 0.001 6.380", "Co 5.636 1.083 7.030", "Si 1.880 -1.086 7.786", "Si 5.633 1.085 9.327", "Co 7.514 2.168 10.084", "Si 3.757 -0.001 10.851", "Si 7.514 2.168 12.385", "Co 9.392 3.253 13.151", "Si 5.641 1.080 13.913", "Si 9.387 3.255 15.427", "Co 11.270 4.324 16.215", "Si 7.514 2.167 16.817", "Si 5.633 3.251 6.380", "Co 7.514 4.337 7.024", "Si 3.757 2.168 7.789", "Si 7.514 4.337 9.322", "Co 9.392 5.422 10.084", "Si 5.635 3.253 10.851", "Si 9.392 5.422 12.385", "Co 11.270 6.506 13.151", "Si 7.514 4.337 13.908", "Si 11.270 6.506 15.453", "Co 13.160 7.597 16.215", "Si 9.393 5.422 16.817", "As 3.757 2.168 17.097"]}}, "clean_slab_r2SCAN": {"work_function_eV": 5.18, "largest_move_from_the_crystal's_sites_ang": 0.13}, "rigid_opening_with_guests_r2SCAN": {"columns": ["opening_ang", "energy_J_per_m2", "traction_GPa"], "rows": ["0 | 0.0 | 0.24", "0.25 | 0.386 | 24.9", "0.4 | 0.783 | 27.4", "0.45 | 0.919 | 27.4", "0.65 | 1.441 | 24.8", "0.9 | 1.99 | 19.2", "1.4 | 2.623 | 6.74", "2.2 | 2.871 | 1.73", "apart | 3.022 | –"]}, "rigid_opening_clean_r2SCAN": {"columns": ["opening_ang", "energy_J_per_m2", "traction_GPa"], "rows": ["0 | 0.0 | 0.26", "0.25 | 0.413 | 27.4", "0.45 | 1.008 | 30.7", "0.65 | 1.592 | 27.8", "0.9 | 2.206 | 21.7", "1.4 | 2.965 | 8.74", "2.2 | 3.303 | 2.13", "apart | 3.483 | –"]}, "run_times": ["r²SCAN relaxation of the crystal, in VASP (3 atoms): 308 s on 16 vCPUs (AMD EPYC).", "a search of cuts and their faces on the learned potential PET-MAD (12 atoms): 137 s on 16 vCPUs (AMD EPYC).", "r²SCAN relaxation of a slab, in VASP (12 atoms): 351 s on 16 vCPUs (AMD EPYC).", "r²SCAN trial of moments, in VASP (12 atoms): 298 s on 16 vCPUs (AMD EPYC).", "r²SCAN relaxation of a slab, from a shake, in VASP (12 atoms): 1,042 s on 16 vCPUs (AMD EPYC).", "a search of faces in a wider cell on the learned potential PET-MAD (48 atoms): 254 s on 16 vCPUs (Intel Xeon).", "r²SCAN relaxation of a slab, in VASP, 2 runs (48 atoms): 538 to 1,147 s each on 32 vCPUs (AMD EPYC, Intel Xeon).", "r²SCAN trial of moments, in VASP (48 atoms): 1,519 s on 32 vCPUs (AMD EPYC).", "r²SCAN relaxation of a slab, from a shake, in VASP (48 atoms): 2,928 s on 32 vCPUs (AMD EPYC).", "a search of a guest's sites on the learned potential PET-MAD (48 atoms): 107 s on 16 vCPUs (AMD EPYC).", "r²SCAN single point of the closed cell, in VASP, 3 runs (48 atoms): 535 to 1,096 s each on 32 vCPUs (AMD EPYC, Intel Xeon).", "r²SCAN single point of a slab, in VASP, 4 runs (48 atoms): 1,134 to 4,057 s each on 32 vCPUs (AMD EPYC).", "r²SCAN single point of a partly opened cut, in VASP, 13 runs (48 atoms): 600 to 1,387 s each on 32 vCPUs (AMD EPYC, Intel Xeon).", "PBEsol relaxation of the crystal, in VASP (3 atoms): 21 s on 16 vCPUs (AMD EPYC).", "PBEsol single point of the closed cell, in VASP, 2 runs (48 atoms): 426 to 524 s each on 32 vCPUs (AMD EPYC, Intel Xeon).", "PBEsol single point of a slab, in VASP, 4 runs (48 atoms): 595 to 934 s each on 32 vCPUs (AMD EPYC, Intel Xeon).", "PBEsol single point of a partly opened cut, in VASP, 2 runs (48 atoms): 433 to 527 s each on 32 vCPUs (AMD EPYC, Intel Xeon).", "RPBE relaxation of the crystal, in VASP (3 atoms): 29 s on 16 vCPUs (AMD EPYC).", "RPBE single point of the closed cell, in VASP, 2 runs (48 atoms): 679 to 824 s each on 32 vCPUs (AMD EPYC).", "RPBE single point of a slab, in VASP, 4 runs (48 atoms): 578 to 1,005 s each on 32 vCPUs (AMD EPYC).", "RPBE single point of a partly opened cut, in VASP, 2 runs (48 atoms): 501 to 668 s each on 32 vCPUs (AMD EPYC).", "r²SCAN+rVV10 single point of the closed cell, in VASP, 2 runs (48 atoms): 792 to 1,139 s each on 32 vCPUs (AMD EPYC).", "r²SCAN+rVV10 single point of a slab, in VASP, 4 runs (48 atoms): 1,374 to 1,689 s each on 32 vCPUs (AMD EPYC, Intel Xeon).", "r²SCAN+rVV10 single point of a partly opened cut, in VASP, 2 runs (48 atoms): 1,111 to 1,208 s each on 32 vCPUs (AMD EPYC).", "r²SCAN relaxation of the crystal with its guest, in VASP (48 atoms): 1,031 s on 32 vCPUs (AMD EPYC)."]}